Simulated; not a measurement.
{"reaction": "Rh(MeCp) + SiH2Cl2 → RhH(SiHCl2)(MeCp)", "what": "Oxidative addition in the gas: the metal inserts into the Si–H bond of SiH2Cl2.", "abbreviations": {"MeCp": "methylcyclopentadienyl, C6H7"}, "about": "One reaction of two uncharged molecules in the gas. The first is a precursor for atomic layer or chemical vapour deposition, a fragment of one or the product of its earlier exchanges, and the other a co-reactant, etchant, by-product or radical that it may meet. Such reactions run where doses overlap, and are only analogues of those on a surface. The reaction was listed by rule, so the same pair may react faster in another way, and its molecules may never have been made. Each is taken as a monomer, though some, such as BH3 and many of Al's, dimerise. Formulas show which atoms are joined, and no multiple bonds.", "method": {"program": "PySCF 2.15.1, in Gaussian basis sets with density fitting. Elements beyond Kr have scalar-relativistic core potentials, and lighter ones no relativity.", "search": "The learned potential OrbMol-v2 searched each molecule's shapes, conformers and spins. It sought the path from random guesses with the bonds half made, and by drawing the free molecules together, and followed each saddle down on both sides. Isomers of one complex are taken to interconvert freely.", "structures": "The lowest few forms of each molecule and the lowest path's saddles were relaxed in ωB97X-D3(BJ), in def2-TZVP with def2-SVP on C and H. So were that path's intermediates, and the reactants' complex and the deepest one where the potential binds them by over 34 kJ/mol, in one whole spin. That functional also gave the harmonic vibrations (by finite differences), the dipoles, the Mayer bond orders and the Hirshfeld charges, whose free atoms are spherical, spin-restricted Hartree–Fock ones.", "energies": "Single points on those structures in def2-TZVPD, with no counterpoise correction. ωB97M-V is the main method, and each molecule has the spin that is lowest in it. Open shells are unrestricted, and so is a singlet saddle, pair's complex or molecule with a partly filled d shell, where ωB97X-D3(BJ) finds that lower. Those states were tested for stability only in that functional, from which the others start. The d⁰ molecules of Cr, Ru and Os were tested too, unless a doubt says otherwise, but are taken as open shells only where all four functionals prefer that by 8 kJ/mol or more, since exact exchange favours it. Other singlet molecules are restricted and untested. r²SCAN has no exact exchange, and usually puts barriers too low. Spin–orbit coupling is left out, but for the levels of free O, OH and halogen atoms, which are from separate first-order PBE0 runs in our DFT code.", "thermal_terms": "Ideal gases at 1 bar, of rigid rotors with unscaled harmonic vibrations, each in one conformer. The entropy of modes under about 100 cm⁻¹ is damped by Grimme's formula. All the methods share these terms.", "rates": "Transition-state theory from the free reactants over each saddle, with Eckart's tunnelling. That is in series with their meeting, as hard spheres 5 Å across, and with the products' parting, by detailed balance with such a meeting (or for a single product, with its falling apart at kT/h). They're forward rates, in the limit of high pressure, with any complex in a steady state. An error of 10 kJ/mol changes one eightfold at 300 °C. The shared entropies' error can be tenfold too, and isn't in the spread."}, "known_errors": ["Against measurements on small molecules, ωB97M-V missed three of our five marks. Its reaction enthalpies are off by 7 kJ/mol on average (8%) in 27 cases with no transition metal, which passed, and by 20 (24%) in 14 with one, which missed. Its 16 rates of abstraction are off threefold on average, which passed. Its 12 other rates are off twentyfold, and their changes between like cases by 106%, which missed. The worst are its only two of transition metals: Ti(NMe2)4 with NH3 is ten million times too slow, for no known reason, and Fe(CO)4 with H2, which changes spin, 20,000 times too fast. Its 20 activation energies are off by 7 kJ/mol (42%), which missed. In that order CCSD(T), which lacks that Ti case, is off by 6%, 16%, elevenfold, eightfold and 21%. Four more cases have no calculated rate. Nearly all the rates are of silanes and germanes, and none is of Mo, W, Ru, Rh or Ir, nor of an exchange between centres, a silylation, an addition to an oxo or a transfer of O.", "In 47 random cases with a rate, most of them small, a separate search from other random starts gave one over ten times higher in 1 (2%), by 300,000 times, and over ten times lower in 2.", "DFT refines only the potential's lowest saddle for a stage, unless that fails. "], "molecules": {"Rh(MeCp)": {"spin": "triplet", "other_spins_over_it_kJ_mol": {"singlet, as one determinant that mixes spins (⟨S²⟩ is 1.00 in ωB97M-V), so the pure spin's gap can be twice this": {"ωB97M-V": 26.9, "PW6B95-D3(BJ)": 24.5, "PBE0-D3(BJ)": 25.5, "r²SCAN-D4": 23.5}}, "charges_e": ["Rh +0.23"], "dipole_D": 1.52, "symmetry_number": 1}, "SiH2Cl2": {"spin": "singlet", "reacting_bonds": ["Si–H 1.47 Å, order 0.94"], "charges_e": ["Si +0.35"], "dipole_D": 1.23, "symmetry_number": 2}, "RhH(SiHCl2)(MeCp)": {"spin": "singlet", "reacting_bonds": ["Rh–Si 2.19 Å, order 0.96", "Rh–H 1.57 Å, order 0.74"], "charges_e": ["Rh +0.18"], "dipole_D": 2.65, "symmetry_number": 1}}, "the_parted_bond_in_the_product": "Si–H 2.24 Å, order 0.18", "reaction_enthalpy_at_298_K_kJ_mol": {"ωB97M-V": -209.8, "PW6B95-D3(BJ)": -214.6, "PBE0-D3(BJ)": -224.6, "r²SCAN-D4": -257.6, "range": "47.8 kJ/mol, 21% of their mean size", "signs": "agree"}, "of_which_zero_point_kJ_mol": 5.5, "reaction_entropy_at_298_K_J_mol_K": -186.1, "ωB97M-V_reaction_free_energy_at_1_bar_kJ_mol": {"100 °C": -139.6, "200 °C": -119.9, "300 °C": -100.3, "400 °C": -80.8}, "paths": [{"whole_spin": "singlet", "tries": 88, "path": "The lowest found. A lower one may exist."}, {"whole_spin": "triplet", "tries": 288, "path": "None was found, which doesn't show that the reaction is slow."}], "rates": {"whole_spin": "singlet", "no_saddle": "The methods enter only by the reaction's free energy, so their agreement says nothing of the rate's error.", "°C": [100, 200, 300, 400], "log10_rate_constant_cm3_per_molecule_and_s": {"hard spheres": [-9.6, -9.5, -9.5, -9.4]}, "ωB97M-V_log10_chance_per_collision": [0.0, 0.0, 0.0, 0.0], "ωB97M-V_limited_at_300_°C_by": "the reactants' meeting, so this is only a ceiling, and the need to line up can make the real rate far lower"}, "doubts": ["A single product has to lose its energy in collisions, so at a reactor's low pressure the rate can be far lower, or the product may fall apart in another way.", "Some of these results are doubtful; see the notes after them."], "notes_on_the_results": {"doubts": ["In ωB97X-D3(BJ) RhH(SiHCl2)(MeCp) has a singlet form at least 17 kJ/mol lower, in which one Si–H bond has parted, so it may not last.", "The rate is the singlet path's, which the reactants in their lowest spins can reach only by a change of spin. That crossing wasn't calculated, and can make it far slower.", "In the product an atom bridges the metal and a Si (Si–Cl 2.16 Å, order 0.84), which its formula doesn't show."]}, "run_times": ["search over shapes, conformers and spins, with the learned potential OrbMol-v2, 3 runs (5 to 19 atoms): 13 to 155 s each on 4 vCPUs (AMD EPYC, Intel Xeon).", "ωB97X-D3(BJ) relaxations and vibrations, and single points in four functionals, in PySCF (14 atoms): 1,414 s on 8 vCPUs (AMD EPYC).", "ωB97X-D3(BJ) relaxations and vibrations, and single points in four functionals, in PySCF (5 atoms): 66 s on 4 vCPUs (AMD EPYC).", "ωB97X-D3(BJ) relaxations and vibrations, and single points in four functionals, in PySCF, 2 runs (19 atoms): 1,081 to 3,732 s each on 16 vCPUs (AMD EPYC, Intel Xeon).", "search for a reaction's path, with the learned potential OrbMol-v2, 3 runs (19 atoms): 439 to 1,045 s each on 16 vCPUs (AMD EPYC).", "ωB97X-D3(BJ) single points along a path, in PySCF (19 atoms): 1,956 s on 8 vCPUs (AMD EPYC).", "ωB97X-D3(BJ) relaxation of a complex, in PySCF (19 atoms): 2,801 s on 8 vCPUs (AMD EPYC).", "search for forms with a further donor on the metal, with the learned potential OrbMol-v2 (19 atoms): 65 s on 8 vCPUs (AMD EPYC)."]}